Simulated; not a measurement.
{"series": "Thermal ALD from MoOCl4 and Al(CH3)3", "what_changes": "the film or its face", "about": "These values are gathered from the members' own records, and the series may have further members that aren't given here. A pair of members is compared in the methods that have both. The methods disagree on it if two put it in opposite orders, each by more than any stated margin, and it's otherwise too close to tell if one is within that margin. Signs are counted likewise. A percentage is null where the mean size is within the margin. Agreement between methods doesn't show that they're right.", "quantities": [{"quantity": "the width of the film's window of self-limited growth up to 400 °C, in K (25 for each temperature in it)", "methods_and_checks": ["Our own mean-field simulations of thermal ALD on one face of the film, every 25 °C from 50 to 650 °C, with rate constants from plane-wave DFT: rev-vdW-DF2's structures and vibrations, and each functional's single points. Doses are 10 Pa of the precursor for 2 s and 100 Pa of each co-reactant for 10 s. optB88-vdW is close kin to rev-vdW-DF2, and RPBE has no dispersion, which can give a molecule a false barrier to landing. The model has only the film's own surface and buries free carbon only where a quantity says so, so it can miss the decomposition that ends a real window. It assumes that by-products never return, so that an uphill cycle can run, that a dose of Si or B limits itself, and that just one layer of a compound film can react in a cycle, and mixes freely. It also assumes that H and a co-reactant's own species don't crowd the precursor's, though in DFT's layers they do. Many windows rest on that, so a note gives rev-vdW-DF2's value with shared crowding where it differs. Each cycle has its own list of steps, whose choice can change a carbon-bearing precursor's growth hundreds of times, and decide whether there is any. A full layer can jam, since a step's products need their whole size in it, which can give a false lack of growth. Growth can be very sensitive to those sizes: making one residue 7% smaller cut one cycle's a hundredfold, and giving fragments that differ only in H their own sizes, in place of one, moved some onsets by over 200 K, in several functionals alike. Growth counts as the film's where it's near its composition, the precursor doesn't go on depositing with its residues, and no one foreign solid stays favoured, with over one atom a nm² of its foreign elements on the face, through all the doses (in unlimited growth, the precursor's) of the last cycle, or of most of the last ones where they swing. One usually is after some dose, so a real film may be impure. Growth doesn't count as self-limited where a longer dose of the precursor, or of a co-reactant with Al or Zn, was found to raise the deposit steeply, to several layers. All four functionals put every checked deposition from a halide, a carbonyl or RuO4 too far uphill, by about half of its enthalpy's mean size, so a lack of growth, or etching, may be false even where they agree. This model missed our pass mark against published processes (70% of each outcome right, and temperatures within 50 K, better than guessing their median and 75% in order). So did an earlier version, whose cases guided its changes. It ran at its own doses, on flat faces, and is fitted to no case, but wasn't built blind to any. Growth counted, self-limited or not, at any temperature that the paper tried, unless one foreign solid stayed favoured. The figures are rev-vdW-DF2's. Its new cases are too few for a pass. Of 6 processes that grew the metal, it grew it in 3, but all of those are just old cases with one more dose. In 6 that grew an oxide or a nitride, it grew no metal, but nothing else either. For 7 precursors, its temperatures of decomposition were a mean 219 K from the published ones (42% of the absolute temperature; +162 K with its sign), or 120 K (23%; +40 K) if their carbon can become graphite, against 85 K for guessing their median. Many of the published ones are only upper bounds, and one is disputed. On the old cases, which are no test of the changes, it grew the metal in 19 of the 24 that did (RPBE in 4, and rev-vdW-DF2 in 2 if every adsorbate crowds every other), and wrongly in 3 of the 11 that didn't. It was off by 78 K (16%; +58 K) in 18 lowest reported temperatures of growth, against 47 K for guessing, and by 267 K (50%; +255 K) in 8 of decomposition, or 126 K (24%; +37 K) with graphite, against 86 K. Temperatures outside 50 to 650 °C count as those ends, and without graphite 9 of the 15 precursors didn't decompose below 650 °C. Most of the processes that grew the metal burn the ligands of Ru, Rh or Ir, and none confirms the model's growth from a chloride, or of a silicide or an aluminide. The model also missed our pass mark on published processes for Co, Cu, Ni, Pt, W and four nitrides, with no silicide or aluminide among them. They were listed beforehand, but the model was then changed after runs on closely related cycles, and a few weren't calculated. In rev-vdW-DF2 it grew the metal in 13 of 15 that did (7 if every adsorbate crowds every other, and 4 in RPBE), though two of those were only a Cu precursor's own decomposition. The count stayed at 13 until more of nitrogen's steps were added, which made it 14, but that came after these results had been seen, so the gain is no test. It grew the metal in just 2 of 12 more that had been set aside as poorer tests. It grew a conducting nitride in 2 of 10 that did, and only from 450 °C. Of 28 that gave an oxide, another nitride or nothing, it wrongly grew the conductor in 11 (4 with that crowding), and nothing in 14. With O₂ or O₃ as the only co-reactant, all 12 processes of Co, Cu, Ni and W really gave oxides, but it gave the metal in 7. It was off by a mean 122 K (23% of the absolute temperature; +89 K with its sign) in 11 lowest reported temperatures of growth, most of all on the nitrides, against 79 K for guessing their median. In 11 temperatures of decomposition, many only bounds and none on Cu or Ni, it was off by 264 K (51%; +264 K), or 135 K (26%; +84 K) with graphite, against 66 K. Those figures count as 650 °C the 2 that didn't grow below that, and the 7 that didn't decompose (1 with graphite)."], "members": [{"member": "Mo(110)", "note": "Near or below the simulated amounts of O*, DFT's layers rebuild the face or react, so their saturation is unsure, and a real face may go on reacting.", "rev-vdW-DF2": 0.0, "r²SCAN+rVV10": 0.0, "optB88-vdW": 0.0, "RPBE": 0.0}, {"member": "Mo(111)", "note": "At 200 and 300 °C in rev-vdW-DF2; 225 to 275 and 325 °C in r²SCAN+rVV10; 200 °C in optB88-vdW; 125 to 150 and 200 to 275 °C in RPBE the cycles don't settle, but swing, and their mean is given. Such swings need the model's uniform layer, and may not be real. In rev-vdW-DF2 at 50 to 125 °C the cycles leave over 1.5 units of adsorbed oxide on each nm². Its crowding is from DFT's layers, which from 5 or 6 units a nm² are two storeys of linked oxide, so a real face may go on oxidising. Those curves are unsure among O*, and any oxyhalides keep their footprints. ", "rev-vdW-DF2": 0.0, "r²SCAN+rVV10": 0.0, "optB88-vdW": 0.0, "RPBE": 0.0}, {"member": "Mo(321)", "note": "With shared crowding, 0 K. At 350 °C rev-vdW-DF2 favours solid MoO2 after MoOCl4, by 0.39 eV an atom; and Al2O3 after Al(CH3)3, by 0.78 eV an atom. The model keeps such atoms on top, for another dose to remove, so a real film may be less pure, or that solid. In the model all sites are alike, and each fragment and top has the best place that was found, so on this face every site can act as the step's edge, and the terraces have no paths of their own. MoO3 leaves as fast as its vapour pressure in the model allows at 650 °C in rev-vdW-DF2. That rate is an upper bound, and the pressure can be several powers of ten off, so any etching, onset or end of growth there is unsure. At 300 °C in rev-vdW-DF2 the cycles don't settle, but swing, and their mean is given. Such swings need the model's uniform layer, and may not be real. Up to 400 °C the film is etched as MoOCl3 in only some functionals (325 to 400 °C in RPBE), so that may be their error. Near or below the simulated amounts of C* and O*, DFT's layers rebuild the face or react, so their saturation is unsure, and a real face may go on reacting.", "rev-vdW-DF2": 125.0, "r²SCAN+rVV10": 0.0, "optB88-vdW": 0.0, "RPBE": 0.0}], "agreement": {"margin": 25.0, "all methods but RPBE": {"on_each_member's_sign": {"agree": 0, "disagree": 0, "too_close_to_tell": 3}, "on_each_pair's_order": {"agree": 0, "disagree": 0, "too_close_to_tell": 3}}, "all methods": {"on_each_member's_sign": {"agree": 0, "disagree": 0, "too_close_to_tell": 3}, "on_each_pair's_order": {"agree": 0, "disagree": 0, "too_close_to_tell": 3}}, "r²SCAN+rVV10 against rev-vdW-DF2": {"on_each_member's_sign": {"agree": 0, "disagree": 0, "too_close_to_tell": 3}, "on_each_pair's_order": {"agree": 0, "disagree": 0, "too_close_to_tell": 3}, "mean_difference": -41.7, "mean_absolute_difference_as_percent_of_the_mean_size": 100.0, "mean_absolute_difference_in_changes_between_members_as_percent_of_their_mean_size": 100.0}, "optB88-vdW against rev-vdW-DF2": {"on_each_member's_sign": {"agree": 0, "disagree": 0, "too_close_to_tell": 3}, "on_each_pair's_order": {"agree": 0, "disagree": 0, "too_close_to_tell": 3}, "mean_difference": -41.7, "mean_absolute_difference_as_percent_of_the_mean_size": 100.0, "mean_absolute_difference_in_changes_between_members_as_percent_of_their_mean_size": 100.0}, "RPBE against rev-vdW-DF2": {"on_each_member's_sign": {"agree": 0, "disagree": 0, "too_close_to_tell": 3}, "on_each_pair's_order": {"agree": 0, "disagree": 0, "too_close_to_tell": 3}, "mean_difference": -41.7, "mean_absolute_difference_as_percent_of_the_mean_size": 100.0, "mean_absolute_difference_in_changes_between_members_as_percent_of_their_mean_size": 100.0}}}]}